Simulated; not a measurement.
{"formula": "CsTlVS3", "space_group": "P-1", "property": "band gap", "method": {"name": "HSE06, without phonons or spin–orbit coupling, but for the values that name the coupling", "program": "dft", "known_error": "We have no test on such crystals, and in our tests on other compounds of early transition metals HSE06 was usually wider than the measured gap, mostly an edge of absorption, by 0.4 to 1.0 eV."}, "notes": ["The change that spin–orbit coupling makes to the gap is from HSE06 made self-consistent with it.", "Coordinates of k are in the reciprocal axes of the conventional cell."], "structure": {"cell": {"a": 7.026, "b": 7.851, "c": 8.469, "alpha": 72.87, "beta": 64.9, "gamma": 57.38}, "sites": [["Cs", "2i", 0.1721, 0.4132, 0.1761], ["Tl", "2i", 0.4007, 0.8158, 0.379], ["V", "2i", 0.1086, 0.9518, 0.8292], ["S", "2i", 0.0708, 0.1656, 0.6016], ["S", "2i", 0.244, 0.0184, 0.9858], ["S", "2i", 0.3414, 0.6487, 0.7475]], "relaxed_in": "r²SCAN+rVV10", "starting_structure": "a guess, made by putting other elements into another crystal's structure, and relaxing or resizing it with learned potentials"}, "values": {"band_gap_eV": 1.9, "gap_type": "indirect", "valence_top_at": "zone-boundary point k = (0.5, 0, 0)", "conduction_bottom_at": "Γ", "least_direct_gap_eV": 2.07, "least_direct_gap_at": "zone-boundary point k = (0.5, 0.5, 0)", "band_gap_with_spin_orbit_eV": 1.89, "least_direct_gap_with_spin_orbit_eV": 2.05}, "ground_state": {"method": "r²SCAN+rVV10", "program": "dft", "energy_above_hull_meV_per_atom": 12, "band_gap_eV": 0.77, "band_gap_with_spin_orbit_eV": 0.76, "magnetic_order": "none"}, "run_times": {"this_property": ["HSE06 single point with band energies (12 atoms, 48 k-points, bands at 4 k-points): 17 s on 32 vCPUs (Intel Xeon).", "HSE06 single point with band energies (12 atoms, 12 k-points, bands at 3 k-points): 7 s on 16 vCPUs (AMD EPYC).", "HSE06+SOC single point with band energies (12 atoms, 12 k-points, bands at 3 k-points): 2.6 min on 16 vCPUs (Intel Xeon).", "Together these used 52 vCPU-minutes."]}}